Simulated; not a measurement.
{"reaction": "Cu(acac)2 + TiCl4 → Cu(acac)Cl + Ti(acac)Cl3", "what": "Exchange of ligands in the gas: acac on Cu changes places with Cl on the Ti of TiCl4.", "abbreviations": {"acac": "acetylacetonate, C5H7O2"}, "about": "One reaction of two uncharged molecules in the gas. The first is a precursor for atomic layer or chemical vapour deposition, a fragment of one or the product of its earlier exchanges, and the other a co-reactant, etchant, by-product or radical that it may meet. Such reactions run where doses overlap, and are only analogues of those on a surface. The reaction was listed by rule, so the same pair may react faster in another way, and its molecules may never have been made. Each is taken as a monomer, though some, such as BH3 and many of Al's, dimerise. Formulas show which atoms are joined, and no multiple bonds.", "method": {"program": "PySCF 2.15.1, in Gaussian basis sets with density fitting. Elements beyond Kr have scalar-relativistic core potentials, and lighter ones no relativity.", "search": "The learned potential OrbMol-v2 searched each molecule's shapes, conformers and spins. It sought the path from random guesses with the bonds half made, and by drawing the free molecules together, and followed each saddle down on both sides. Isomers of one complex are taken to interconvert freely.", "structures": "The lowest few forms of each molecule and the lowest path's saddles were relaxed in ωB97X-D3(BJ), in def2-TZVP with def2-SVP on C and H. So were that path's intermediates, and the reactants' complex and the deepest one where the potential binds them by over 34 kJ/mol, in one whole spin. That functional also gave the harmonic vibrations (by finite differences), the dipoles, the Mayer bond orders and the Hirshfeld charges, whose free atoms are spherical, spin-restricted Hartree–Fock ones.", "energies": "Single points on those structures in def2-TZVPD, with no counterpoise correction. ωB97M-V is the main method, and each molecule has the spin that is lowest in it. Open shells are unrestricted, and so is a singlet saddle, pair's complex or molecule with a partly filled d shell, where ωB97X-D3(BJ) finds that lower. Those states were tested for stability only in that functional, from which the others start. The d⁰ molecules of Cr, Ru and Os were tested too, unless a doubt says otherwise, but are taken as open shells only where all four functionals prefer that by 8 kJ/mol or more, since exact exchange favours it. Other singlet molecules are restricted and untested. r²SCAN has no exact exchange, and usually puts barriers too low. Spin–orbit coupling is left out, but for the levels of free O, OH and halogen atoms, which are from separate first-order PBE0 runs in our DFT code.", "thermal_terms": "Ideal gases at 1 bar, of rigid rotors with unscaled harmonic vibrations, each in one conformer. The entropy of modes under about 100 cm⁻¹ is damped by Grimme's formula. All the methods share these terms."}, "known_errors": ["Against measurements on small molecules, ωB97M-V missed three of our five marks. Its reaction enthalpies are off by 7 kJ/mol on average (8%) in 27 cases with no transition metal, which passed, and by 20 (24%) in 14 with one, which missed. Its 16 rates of abstraction are off threefold on average, which passed. Its 12 other rates are off twentyfold, and their changes between like cases by 106%, which missed. The worst are its only two of transition metals: Ti(NMe2)4 with NH3 is ten million times too slow, for no known reason, and Fe(CO)4 with H2, which changes spin, 20,000 times too fast. Its 20 activation energies are off by 7 kJ/mol (42%), which missed. In that order CCSD(T), which lacks that Ti case, is off by 6%, 16%, elevenfold, eightfold and 21%. Four more cases have no calculated rate. Nearly all the rates are of silanes and germanes, and none is of Mo, W, Ru, Rh or Ir, nor of an exchange between centres, a silylation, an addition to an oxo or a transfer of O.", "In 47 random cases with a rate, most of them small, a separate search from other random starts gave one over ten times higher in 1 (2%), by 300,000 times, and over ten times lower in 2.", "DFT refines only the potential's lowest saddle for a stage, unless that fails. "], "molecules": {"Cu(acac)2": {"spin": "doublet", "reacting_bonds": ["Cu–O 1.92 Å, order 0.58; summed over that group's 2 donor atoms, 1.16"], "charges_e": ["Cu +0.65"], "dipole_D": 0.0, "symmetry_number": 4}, "TiCl4": {"spin": "singlet", "reacting_bonds": ["Ti–Cl 2.16 Å, order 1.20"], "dipole_D": 0.0, "symmetry_number": 12}, "Cu(acac)Cl": {"spin": "doublet", "reacting_bonds": ["Cu–Cl 2.11 Å, order 1.03"], "charges_e": ["Cu +0.61"], "dipole_D": 6.9, "symmetry_number": 2}, "Ti(acac)Cl3": {"spin": "singlet", "reacting_bonds": ["Ti–O 1.90 Å, order 0.69; summed over that group's 2 donor atoms, 1.19"], "dipole_D": 7.72, "symmetry_number": 1}}, "reaction_enthalpy_at_298_K_kJ_mol": {"ωB97M-V": -10.7, "PW6B95-D3(BJ)": -13.3, "PBE0-D3(BJ)": -12.7, "r²SCAN-D4": -11.2, "range": "2.6 kJ/mol, 22% of their mean size", "signs": "agree"}, "of_which_zero_point_kJ_mol": -0.8, "reaction_entropy_at_298_K_J_mol_K": 28.5, "ωB97M-V_reaction_free_energy_at_1_bar_kJ_mol": {"100 °C": -21.1, "200 °C": -23.6, "300 °C": -26.1, "400 °C": -28.4}, "paths": [{"whole_spin": "doublet", "tries": 192, "path": "The lowest found, which DFT didn't confirm whole, so it has no rate. A lower one may exist.", "stages": [{"no_saddle_in_DFT": "The potential has one between the reactants' complex and an intermediate with both the old and the new bonds. Its run crashed, or ran out of time or memory."}, {"no_barrier": "On the potential the free products can fall together into an intermediate with both the old and the new bonds with no barrier. ωB97X-D3(BJ) single points at 20 places on that approach, from +5 to -115 kJ/mol over those molecules in their lowest spins, show none over 4 kJ/mol, though one between two of them wouldn't show, and that functional and basis tend to bind more than ωB97M-V does."}], "lowest_complexes_found": [{"what": "the products' complex", "enthalpy_over_the_free_reactants_at_298_K_kJ_mol": {"ωB97M-V": -103.5, "PW6B95-D3(BJ)": -109.2, "PBE0-D3(BJ)": -99.6, "r²SCAN-D4": -96.5, "range": "12.7 kJ/mol, 12% of their mean size", "signs": "agree"}, "entropy_at_298_K_J_mol_K": -169.2, "parting": ["Cu–O 2.45 Å, order 0.05", "Ti–Cl 2.48 Å, order 0.65"], "forming": ["Cu–Cl 2.30 Å, order 0.59", "Ti–O 1.89 Å, order 0.73; summed over that group's 2 donor atoms, 1.16"], "other_bonds_between_the_two": ["Cu–Cl 2.32 Å, order 0.56"], "charge_on_the_first_reactants_atoms_e": 0.36, "spin_on_them": 0.86}, {"what": "an intermediate with both the old and the new bonds", "enthalpy_over_the_free_reactants_at_298_K_kJ_mol": {"ωB97M-V": -93.9, "PW6B95-D3(BJ)": -99.3, "PBE0-D3(BJ)": -89.9, "r²SCAN-D4": -87.3, "range": "12.0 kJ/mol, 13% of their mean size", "signs": "agree"}, "entropy_at_298_K_J_mol_K": -175.6, "parting": ["Cu–O 2.08 Å, order 0.23", "Ti–Cl 2.40 Å, order 0.74"], "forming": ["Cu–Cl 2.31 Å, order 0.58", "Ti–O 1.91 Å, order 0.71; summed over that group's 2 donor atoms, 1.01"], "other_bonds_between_the_two": ["Cu–Cl 2.58 Å, order 0.26"], "charge_on_the_first_reactants_atoms_e": 0.42, "spin_on_them": 0.93}, {"what": "the reactants' complex", "enthalpy_over_the_free_reactants_at_298_K_kJ_mol": {"ωB97M-V": -54.0, "PW6B95-D3(BJ)": -53.7, "PBE0-D3(BJ)": -49.6, "r²SCAN-D4": -47.8, "range": "6.2 kJ/mol, 12% of their mean size", "signs": "agree"}, "entropy_at_298_K_J_mol_K": -169.9, "parting": ["Cu–O 1.97 Å, order 0.52; summed over that group's 2 donor atoms, 0.85", "Ti–Cl 2.25 Å, order 0.97"], "forming": ["Cu–Cl 2.64 Å, order 0.19", "Ti–O 2.09 Å, order 0.34"], "charge_on_the_first_reactants_atoms_e": 0.25, "spin_on_them": 1.0}]}], "run_times": ["search over shapes, conformers and spins, with the learned potential OrbMol-v2 (29 atoms): 70 s on 16 vCPUs (Intel Xeon).", "ωB97X-D3(BJ) relaxations and vibrations, and single points in four functionals, in PySCF, 2 runs (18 to 29 atoms): 1,382 to 5,651 s each on 16 vCPUs (AMD EPYC).", "search over shapes, conformers and spins, with the learned potential OrbMol-v2, 3 runs (5 to 18 atoms): 18 to 69 s each on 4 vCPUs (AMD EPYC, Intel Xeon).", "ωB97X-D3(BJ) relaxations and vibrations, and single points in four functionals, in PySCF, 2 runs (5 to 16 atoms): 186 to 1,655 s each on 8 vCPUs (AMD EPYC, Intel Xeon).", "search for a reaction's path, with the learned potential OrbMol-v2, 2 runs (34 atoms): 2,572 to 2,637 s each on 16 vCPUs (AMD EPYC).", "a saddle search in PySCF, with no result as it passed its time limit: 60,004 s on 32 vCPUs (AMD EPYC).", "a saddle search in PySCF, with no result as it passed its time limit: 60,004 s on 60 vCPUs (AMD EPYC).", "ωB97X-D3(BJ) single points along a path, in PySCF (34 atoms): 14,469 s on 32 vCPUs (AMD EPYC).", "ωB97X-D3(BJ) relaxation of a complex, its vibrations, and single points in four functionals, in PySCF, 3 runs (34 atoms): 23,208 to 36,059 s each on 32 vCPUs (AMD EPYC)."]}